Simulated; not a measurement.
{"property": "segregation of a dopant, solute or vacancy to a planar fault", "host": "Al3Sc", "host_structure": "L1₂", "fault": "antiphase boundary on (1 1 1), with a shift of 1/2[1 -1 0]", "guest": "Fe on a site of Al", "series": ["Guests on sites of Al at the antiphase boundary on (1 1 1), with a shift of 1/2[1 -1 0] in L1₂ Al3Sc"], "definition": "A segregation energy is that of the cell with the guest at a site, less that with it at the reference, 10.6 Å from the fault's middle. A negative one means that the fault binds the guest.", "method": "r²SCAN, with plane waves and PAW, in a fixed periodic cell of 120 sites, in which the faults lie 24 Å apart and the guest 10.0 Å from its images. The learned potential PET-MAD, which knows no charge, relaxed 15 starts, with the guest or its neighbours pushed off each site. r²SCAN relaxed every atom, from each ideal site and from a form off it, keeping each start's symmetry. The plane waves faded out smoothly about a cutoff of 510 eV, with Gaussian smearing of 0.2 eV, and energies are taken to zero width. It was relaxed on 3×3×1 k-points, and its energy is on 7×7×2. The DFT code's search for lower electronic states ran on each final structure, on the coarser mesh, and included magnetic ones. PBEsol and RPBE repeated the main sites as single points on r²SCAN's structures, at 390 and 390 eV. The structures were scaled by 0.996 for PBEsol and 1.013 for RPBE, which brings the pure host to that functional's own volume. There is no spin–orbit coupling, and no vibration or temperature. Neighbours are listed out to 3.53 Å, or to 1.22 times the nearest one's distance if that is more.", "known_errors": "These segregation energies haven't been checked against measurements. Wider or longer cells, or denser k-meshes, moved the energies of ten substitutional solutes in nonmagnetic elemental metals by 0.005 eV (5%) on average, and at most by 0.02. Larger cells weren't tried in compounds. A search with three times the starts and no symmetry changed one of 13 cases drawn at random, none of them an interstitial, by over 0.01 eV. That was Ni in TiN, by 0.06, which can leave its site in several directions. A metal's expansion is an estimate, corrected by the finer mesh's stress and a guessed stiffness, and can differ by 0.05 Å from its relaxed structure's.", "segregation_energy_on_the_site_nearest_the_fault's_middle_eV": {"r2SCAN": 0.255, "PBEsol": 0.201, "RPBE": 0.228}, "agreement": "The methods agree on the sign. They span 0.054, or 24% of their mean size.", "lowest_site_near_the_fault": {"height_ang": -1.1, "segregation_energy_eV": {"r2SCAN": -0.203, "PBEsol": -0.174, "RPBE": -0.147}}, "sites": [{"height_ang": -1.05, "segregation_energy_eV": {"r2SCAN": 0.255, "PBEsol": 0.201, "RPBE": 0.228}, "r2SCAN": {"without_the_guest": {"neighbours_ang": "1 Al at 2.796, 2 Al at 2.881, 1 Sc at 2.891, 2 Al at 2.899, 1 Sc at 2.902, 1 Al at 2.921, 1 Al at 2.966, 1 Sc at 2.985, 1 Al at 2.991, 1 Sc at 3.035", "bader_charge_e": -0.46}, "neighbours_ang": "2 Al at 2.768, 1 Al at 2.771, 1 Al at 2.801, 1 Al at 2.824, 1 Al at 2.848, 1 Al at 2.866, 1 Al at 2.879, 1 Sc at 2.888, 1 Sc at 2.904, 1 Sc at 2.949, 1 Sc at 3.032", "move_off_the_site_ang": 0.03, "bader_charge_e": -0.78, "moment_muB": 2.6, "segregation_on_the_coarser_mesh_eV": 0.247}}, {"height_ang": -1.1, "segregation_energy_eV": {"r2SCAN": -0.203, "PBEsol": -0.174, "RPBE": -0.147}, "r2SCAN": {"without_the_guest": {"neighbours_ang": "1 Al at 2.868, 2 Al at 2.882, 2 Sc at 2.894, 2 Al at 2.898, 2 Al at 2.921, 1 Sc at 2.928, 2 Al at 2.945", "bader_charge_e": -0.26}, "neighbours_ang": "1 Al at 2.635, 2 Al at 2.712, 2 Al at 2.826, 2 Al at 2.841, 2 Sc at 2.932, 2 Al at 3.067, 1 Sc at 3.072", "move_off_the_site_ang": 0.24, "bader_charge_e": -0.68, "moment_muB": 2.65, "segregation_on_the_coarser_mesh_eV": -0.211}}, {"height_ang": -3.53, "segregation_energy_eV": {"r2SCAN": 0.196}, "r2SCAN": {"without_the_guest": {"neighbours_ang": "1 Sc at 2.831, 1 Al at 2.871, 1 Al at 2.881, 2 Sc at 2.888, 1 Sc at 2.891, 2 Al at 2.897, 2 Al at 2.907, 1 Al at 2.945, 1 Al at 2.966", "bader_charge_e": -0.44}, "neighbours_ang": "1 Al at 2.773, 2 Al at 2.796, 1 Al at 2.804, 1 Al at 2.824, 2 Al at 2.832, 1 Sc at 2.841, 1 Sc at 2.898, 1 Al at 2.900, 2 Sc at 2.913", "move_off_the_site_ang": 0.01, "bader_charge_e": -0.7, "moment_muB": 2.52, "segregation_on_the_coarser_mesh_eV": 0.191}}, {"height_ang": -10.62, "segregation_energy_eV": {"r2SCAN": 0.002}, "r2SCAN": {"without_the_guest": {"neighbours_ang": "1 Sc at 2.883, 6 Al at 2.891, 3 Sc at 2.890, 2 Al at 2.895", "bader_charge_e": -0.42}, "neighbours_ang": "6 Al at 2.801, 2 Al at 2.808, 1 Sc at 2.903, 1 Sc at 2.911, 2 Sc at 2.916", "move_off_the_site_ang": 0.0, "bader_charge_e": -0.7, "moment_muB": 2.51, "segregation_on_the_coarser_mesh_eV": -0.015}}, {"height_ang": -10.63, "role": "the reference", "stands_at_eV": 0.0, "r2SCAN": {"without_the_guest": {"neighbours_ang": "1 Sc at 2.883, 5 Al at 2.890, 3 Sc at 2.890, 3 Al at 2.896", "bader_charge_e": -0.42}, "neighbours_ang": "6 Al at 2.800, 2 Al at 2.808, 1 Sc at 2.903, 3 Sc at 2.916", "move_off_the_site_ang": 0.0, "bader_charge_e": -0.7, "moment_muB": 2.51}}], "relaxation_volume_at_the_reference_from_the_cell's_pressure_r2SCAN_ang3": -2.9, "clean_fault_r2SCAN": {"energy_mJ_per_m2": 603, "expansion_along_the_normal_ang": 0.19, "volume_for_each_site_ang3": 17.22}, "perfect_crystal_r2SCAN": {"space_group": "Pm-3m (221)", "unstrained_cell_to_which_the_indices_refer": {"a_ang": 4.087, "b_ang": 4.087, "c_ang": 4.087, "alpha": 90.0, "beta": 90.0, "gamma": 90.0}, "bulk_modulus_at_fixed_shape_and_sites_GPa": 94}, "structures_r2SCAN": {"about": "The atoms are those nearest the guest, in Å from it, with z along the fault's normal.", "cell_ang": [[8.669, -5.005, 0.0], [0.0, 10.01, 0.0], [-1.324, -0.765, 23.814]], "at_a_height_of_-1.05_ang": ["Fe 0.000 0.000 0.000", "Al -1.357 -0.798 2.275", "Al 1.424 -0.805 2.235", "Al 2.770 -0.032 -0.068", "Al -2.801 0.007 -0.002", "Al -1.421 2.441 0.027", "Al 1.422 -2.468 0.000", "Al 0.030 -1.632 -2.356", "Al 1.400 0.783 -2.391", "Sc 1.441 2.498 -0.158", "Sc -1.446 -2.515 -0.139", "Sc -1.458 0.825 -2.426", "Sc 0.051 1.706 2.506", "Al 0.061 -3.319 2.336", "Al -2.844 1.721 2.338", "Al 2.945 1.700 2.327", "Al -0.023 3.327 -2.440", "Al 2.874 -1.693 -2.449", "Al -2.910 -1.684 -2.426", "Al -4.253 -0.799 2.361", "Al 4.330 2.487 0.032", "Al -0.005 4.996 -0.015", "Sc 4.324 -2.508 -0.168", "Al -1.396 4.200 2.357", "Sc 4.315 0.811 -2.428", "Al 2.885 3.316 -2.439", "Al -2.883 3.333 -2.428", "Sc -2.832 -3.310 2.536", "Sc 0.086 -1.628 4.783", "Sc 1.437 -4.194 -2.432"], "at_the_reference": ["Fe 0.000 0.000 0.000", "Al 1.406 -2.420 -0.009", "Al 2.799 -0.007 -0.008", "Al 1.409 0.796 -2.286", "Al 0.013 -1.619 -2.286", "Al -1.407 2.422 0.010", "Al -2.801 0.007 0.011", "Al -0.012 1.622 2.290", "Al -1.412 -0.801 2.292", "Sc 1.451 -0.839 2.370", "Sc -1.455 0.838 -2.381", "Sc -1.459 -2.526 -0.001", "Sc 1.458 2.526 -0.001", "Al 0.001 3.332 -2.356", "Al 2.879 1.671 2.363", "Al -2.886 -1.669 -2.356", "Al -0.008 -3.331 2.362", "Al 2.901 -1.675 -2.367", "Al -2.907 1.677 2.373", "Sc 1.447 -0.836 -4.706", "Al -2.884 -3.326 2.368", "Al 2.886 -3.333 2.357", "Al -2.885 3.335 -2.355", "Al 2.885 3.327 -2.365", "Sc -1.451 4.169 2.347", "Sc -4.338 -0.829 2.348", "Al 1.438 0.841 4.715", "Al 0.000 -1.659 4.720", "Sc 4.335 0.829 -2.357", "Sc 1.448 -4.170 -2.356"]}, "run_times": ["r²SCAN relaxation of the perfect crystal, in the DFT code (4 atoms): 14 s on 8 vCPUs (AMD EPYC).", "a search of a boundary's structures on the learned potential PET-MAD (40 atoms): 36 s on 16 vCPUs (Intel Xeon).", "r²SCAN relaxation of a fault, with single points of it and of the perfect crystal, in the DFT code (40 atoms): 307 s on 16 vCPUs (AMD EPYC).", "a search of a guest's sites and forms on the learned potential PET-MAD (120 atoms): 68 s on 16 vCPUs (AMD EPYC).", "r²SCAN runs of the wide cell without a guest, in the DFT code, 2 runs (120 atoms): 145 to 313 s each on 16 vCPUs (AMD EPYC 9755, Intel Xeon).", "r²SCAN relaxation and single point of a guest at one site, in the DFT code, 3 runs (120 atoms): 954 to 2,484 s each on 16 vCPUs (Intel Xeon).", "r²SCAN relaxation and single point of a guest at one site, in the DFT code, 7 runs (120 atoms): 722 to 1,830 s each on 32 vCPUs (AMD EPYC, AMD EPYC 9755, Intel Xeon).", "PBEsol search for the perfect crystal's volume, in the DFT code (4 atoms): 5 s on 8 vCPUs (AMD EPYC).", "PBEsol single points on r²SCAN's structures, in the DFT code, 3 runs (120 atoms): 392 to 1,216 s each on 16 vCPUs (AMD EPYC, Intel Xeon).", "RPBE search for the perfect crystal's volume, in the DFT code (4 atoms): 6 s on 8 vCPUs (AMD EPYC).", "RPBE single points on r²SCAN's structures, in the DFT code, 3 runs (120 atoms): 248 to 1,487 s each on 16 vCPUs (AMD EPYC, Intel Xeon)."]}